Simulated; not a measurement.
{"material": "Pa-3 CuS₂(110) on P6₃/mmc WS₂(0001)", "family": "metals on semiconductors and insulators", "design": {"substrate": "WS2", "film": "CuS2", "fit": 1}, "method": "One abrupt interface between two stoichiometric slabs in vacuum, at 0 K, with the film strained to the substrate. Indices are on the axes of each space group's standard setting. Each crystal was relaxed beforehand in r²SCAN+rVV10 in VASP. The learned potential PET-MAD ranked its faces and endings, and with D3 chose the arrangement, and but for magnetic metals and some other magnets set the film's thinning and inner displacements and each slab's far face, which DFT holds as they are. r²SCAN+rVV10 in our DFT code (PAW, 480 eV, dipole correction) relaxed up to 6 Å on each side of the interface, and the same atoms of each slab alone, for up to three pairs of endings. The values are those of the pair with the highest work of separation less the cost of its two cuts, which is the potential's less what the bare slabs gain in DFT. Band edges are those of the unstrained bulk crystals in HSE06, plus any spin–orbit shift from r²SCAN in VASP, lined up by the atoms' potentials in each slab's middle, and followed to the interface along any field there.", "check_against_measurements": {"summary": "The barriers were compared with published measurements on 249 pairs, whatever face was measured and with a pair's two barriers related by its measured gap, and were 0.45 eV off for electrons and 0.53 for holes (root mean square), with the largest misses on wide gaps. Their differences between two substrates under one metal beat predicting none, though for electrons only narrowly without the gaps of over 5 eV, but those between two metals on one substrate didn't: they were 0.44 eV off against 0.38, though 70% of those measured at 0.2 eV or more had the right sign. The works were compared with those of 62 pairs, mostly from liquid drops on ceramics or glass and then raised by 28% (the median by which the solid metals' calculated surface energies exceed their liquids' measured surface tensions), and were 0.76 J/m² too high on average, most of all on nitrides, SiC and diamond, and their differences were worse than predicting none (1.04 against 0.54 J/m²). The dipole is unchecked. Where two metals' barriers were calculated to differ by 0.65 eV or more, the measured difference was typically a third of that, so a ranking of metals is the calculation's, and may not hold in real contacts. The 25 electron barriers that were calculated at 0.6 eV or less, with 1.5 eV or more for holes, were 0.5 eV too low on average. About a fifth of the library was added after this comparison: most of its magnets, ordered alloys and semimetals, every crystal of over 24 atoms, and those with Pr, Nd or a noble gas. Eleven electron barriers with those metals, seven of them Cr's, were then 0.77 eV off, or 0.43 without Cr on BN, which was 2.2 eV too low. Three more were stopped unfinished.", "properties": {"electron barrier": {"bar": "missed, with an error in a change of substrate of 0.63 eV, against a bar of 0.40 and 1.31 for predicting no change", "least_change_taken_as_resolved": "0.65 eV"}, "hole barrier": {"bar": "missed, with an error in a change of substrate of 0.80 eV, against a bar of 0.40 and 1.71 for predicting no change", "least_change_taken_as_resolved": "0.8 eV"}}, "failed": {"a barrier's change between two metals on one substrate": "an error of 0.44 eV, against a bar of 0.40 and 0.38 for predicting no change", "work of separation": "an error in a change of 1.04 J/m², against a bar of 0.45 and 0.54 for predicting no change"}}, "known_limit": "Against measurements of liquid metals on crystals with a gap, this method's works of separation did worse than predicting no change. They are those of ideal, clean faces, and can be many times the measured ones, above all on diamond, SiC and nitrides.", "warnings": ["Nothing tests how far the two crystals would react in time, or whether this interface could be grown. Other faces, endings or oxygen contents can give very different values."], "caution": "Some of these results are doubtful; see the notes after them.", "substrate": {"formula": "WS2", "space_group": "P6_3/mmc", "lattice_lengths_A": [3.167, 3.167, 12.419], "face": "(0001)", "cells_in_the_ending": 1, "outer_planes_before_relaxing": "S, W at 1.6 Å", "on_the_relaxed_bare_face": "each element's outermost atom lies at a depth of 0.0 Å for S and 1.6 Å for W", "hse06_gap_eV": 1.5, "r2scan_rvv10_gap_without_spin_orbit_coupling_eV": 1.11, "spin_orbit_coupling_included": true, "bare_ionisation_energy_eV": 5.46, "bare_electron_affinity_eV": 3.95}, "film": {"formula": "CuS2", "space_group": "Pa-3", "lattice_lengths_A": [5.761, 5.761, 5.761], "face": "(110)", "cells_in_the_ending": 1, "outer_planes_before_relaxing": "S, Cu₂S₂ at 0.8 Å, S at 1.6 Å, S at 2.0 Å", "on_the_relaxed_bare_face": "each element's outermost atom lies at a depth of 0.0 Å for S and 1.1 Å for Cu", "note": "The lattice lengths are the unstrained crystal's, and the bare levels the strained film's.", "bare_work_function_eV": 5.47}, "fit": "2 cells of CuS₂(110) on 11 of WS₂(0001), with [1-10] along [5-4-10], in 95.6 Å² and 204 atoms; the film is strained by +4.2% and −2.3% in the plane and −0.1% along its normal", "values": {"electron_barrier_eV": 1.36, "hole_barrier_eV": 0.15, "work_of_separation_J_per_m2": 0.28, "shortest_distance_across_A": 2.91, "interface_dipole_eV": 0.17}, "standard_errors": {"electron_barrier_eV": 0.2, "hole_barrier_eV": 0.2, "interface_dipole_eV": 0.2}, "definitions": {"electron_barrier_eV": "The substrate's conduction edge less the Fermi level.", "hole_barrier_eV": "The Fermi level less the substrate's valence edge.", "work_of_separation_J_per_m2": "The energy to part the interface into two relaxed slabs, with the film still strained.", "shortest_distance_across_A": "The shortest distance between an atom of the substrate and one of the film.", "interface_dipole_eV": "How far joining raises the film's levels against the substrate's, from where a common vacuum level puts them.", "standard_errors": "Rough allowances for tied endings, a field in a slab, charge in r²SCAN's bands or a semimetal's gap on the k-mesh. They aren't statistical, and leave out the method's own error."}, "search": ["the learned potential PET-MAD, with D3's dispersion, relaxed 32 placings, and has a work of separation of 0.33 J/m² for this one", "WS₂ ends, before relaxing and in one cell of its face, in S, W at 1.6 Å", "CuS₂ ends, before relaxing and in one cell of its face, in S, Cu₂S₂ at 0.8 Å, S at 1.6 Å, S at 2.0 Å"], "other_endings": [], "bonding": "shortest distance across 2.91 Å (S–S, the film's atom first); contacts within 1.17 times their covalent radii and 0.7 Å of both atoms' shortest: none", "structure": {"cell_A": [[-1.584, 8.229, 0.0], [-11.086, -2.743, 0.0], [0.0, 0.0, 50.4]], "symbols": "S W S S W S S W S S W S S W S S W S S W S S W S S W S S W S S W S S W S S W S S W S S W S S W S S W S S W S S W S S W S S W S S W S S W S S W S S W S S W S S W S S W S S W S S W S S W S S W S S W S S W S S W S S W S S W S S W S S W S S W S S W S S W S S W S S W S S Cu Cu S S S S Cu Cu S S S S Cu Cu S S S S Cu Cu S S S S Cu Cu S S S S Cu Cu S S S S Cu Cu S S S S Cu Cu S S S S Cu Cu S S S S Cu Cu S S S S Cu Cu S S S S Cu Cu S S S", "substrate_atoms": 132, "positions_from_the_learned_potential_A": [[-7.92, 0.91, 7.19], [-9.5, 1.83, 8.75], [-7.92, 0.91, 10.31], [-9.5, 1.83, 13.36], [-7.92, 0.91, 14.93], [-9.5, 1.83, 16.49], [-7.92, 0.91, 19.57], [-9.5, 1.83, 21.14], [-7.92, 0.91, 22.7], [-9.5, 1.83, 25.74], [-7.93, 0.91, 27.31], [-9.51, 1.82, 28.88], [-9.5, 3.66, 7.19], [-11.09, 4.57, 8.75], [-9.5, 3.66, 10.31], [-11.09, 4.57, 13.36], [-9.5, 3.66, 14.93], [-11.09, 4.57, 16.49], [-9.5, 3.66, 19.57], [-11.09, 4.57, 21.14], [-9.5, 3.66, 22.7], [-11.1, 4.55, 25.74], [-9.51, 3.65, 27.31], [-11.09, 4.57, 28.88], [-4.75, 0.91, 7.19], [-6.34, 1.83, 8.75], [-4.75, 0.91, 10.31], [-6.33, 1.83, 13.36], [-4.75, 0.91, 14.93], [-6.33, 1.83, 16.49], [-4.75, 0.91, 19.57], [-6.33, 1.83, 21.14], [-4.75, 0.91, 22.7], [-6.34, 1.83, 25.76], [-4.76, 0.92, 27.32], [-6.35, 1.83, 28.88], [-6.33, 3.66, 7.19], [-7.92, 4.57, 8.75], [-6.33, 3.66, 10.31], [-7.92, 4.57, 13.36], [-6.33, 3.66, 14.93], [-7.92, 4.57, 16.49], [-6.33, 3.66, 19.57], [-7.92, 4.57, 21.14], [-6.33, 3.66, 22.7], [-7.92, 4.57, 25.75], [-6.34, 3.66, 27.32], [-7.93, 4.57, 28.87], [-7.92, 6.4, 7.19], [-7.92, -0.92, 8.75], [-7.92, 6.4, 10.31], [-7.92, -0.91, 13.36], [-7.92, 6.4, 14.93], [-7.92, -0.91, 16.49], [-7.92, 6.4, 19.57], [-7.92, -0.91, 21.14], [-7.92, 6.4, 22.7], [-7.92, -0.91, 25.74], [-7.93, 6.4, 27.31], [-7.94, -0.93, 28.86], [-1.58, 0.91, 7.19], [-3.17, 1.83, 8.75], [-1.58, 0.91, 10.31], [-3.17, 1.83, 13.36], [-1.58, 0.91, 14.93], [-3.17, 1.83, 16.49], [-1.58, 0.91, 19.57], [-3.17, 1.83, 21.14], [-1.58, 0.91, 22.7], [-3.18, 1.83, 25.76], [-1.6, 0.91, 27.31], [-3.17, 1.82, 28.89], [-3.17, 3.66, 7.19], [-4.75, 4.57, 8.75], [-3.17, 3.66, 10.31], [-4.75, 4.57, 13.36], [-3.17, 3.66, 14.93], [-4.75, 4.57, 16.49], [-3.17, 3.66, 19.57], [-4.75, 4.57, 21.14], [-3.17, 3.66, 22.7], [-4.76, 4.57, 25.76], [-3.18, 3.65, 27.33], [-4.76, 4.57, 28.89], [-4.75, 6.4, 7.19], [-4.75, -0.92, 8.75], [-4.75, 6.4, 10.31], [-4.75, -0.91, 13.36], [-4.75, 6.4, 14.93], [-4.75, -0.91, 16.49], [-4.75, 6.4, 19.57], [-4.75, -0.91, 21.14], [-4.75, 6.4, 22.7], [-4.76, -0.92, 25.76], [-4.76, 6.39, 27.32], [-4.76, -0.92, 28.88], [-9.5, -1.83, 7.19], [-11.09, -0.92, 8.75], [-9.5, -1.83, 10.31], [-11.09, -0.91, 13.36], [-9.5, -1.83, 14.93], [-11.09, -0.91, 16.49], [-9.5, -1.83, 19.57], [-11.09, -0.91, 21.14], [-9.5, -1.83, 22.7], [-11.1, -0.92, 25.74], [-9.51, -1.84, 27.29], [-11.07, -0.91, 28.84], [-11.08, 0.91, 7.19], [-1.58, 4.57, 8.75], [-11.09, 0.91, 10.31], [-1.58, 4.57, 13.36], [-11.09, 0.91, 14.93], [-1.58, 4.57, 16.49], [-11.09, 0.91, 19.57], [-1.58, 4.57, 21.14], [-11.09, 0.91, 22.7], [-1.6, 4.57, 25.75], [-11.09, 0.92, 27.3], [-1.58, 4.56, 28.88], [-1.58, 6.4, 7.19], [-3.17, 7.31, 8.75], [-1.58, 6.4, 10.31], [-3.17, 7.31, 13.36], [-1.58, 6.4, 14.93], [-3.17, 7.31, 16.49], [-1.58, 6.4, 19.57], [-3.17, 7.31, 21.14], [-1.58, 6.4, 22.7], [-3.18, 7.31, 25.75], [-1.59, 6.39, 27.32], [-3.18, 7.31, 28.88], [-9.7, 1.39, 43.21], [-8.57, 6.01, 41.86], [-7.77, 1.75, 42.05], [-10.46, 4.68, 42.3], [-4.97, -1.0, 42.3], [-5.49, 2.43, 41.71], [-7.96, -0.32, 41.1], [-5.29, 4.56, 40.34], [-4.63, 0.48, 40.35], [-7.63, 4.78, 40.24], [-8.49, 2.91, 40.22], [-6.75, -0.08, 39.46], [-10.7, 5.39, 39.13], [-7.71, 1.81, 38.25], [-8.5, 5.94, 38.29], [-9.75, 0.43, 38.3], [-5.67, 3.19, 38.28], [-6.3, 6.48, 37.49], [-8.68, 3.75, 37.08], [-4.56, 0.45, 36.32], [-5.34, 4.55, 36.29], [-6.95, 0.71, 36.24], [-7.72, -1.19, 36.26], [-7.53, 4.0, 35.44], [-9.92, 1.25, 35.09], [-8.5, 5.93, 34.23], [-7.78, 1.77, 34.18], [-10.51, 4.62, 34.31], [-4.9, -0.92, 34.36], [-5.55, 2.32, 33.44], [-7.86, -0.44, 32.9], [-5.37, 4.46, 32.7], [-4.59, 0.46, 32.56], [-7.65, 4.77, 32.27], [-8.59, 2.96, 32.22], [-6.44, -0.22, 31.46], [-4.16, 2.76, 43.21], [-3.02, 7.39, 41.86], [-2.23, 3.12, 42.05], [-4.91, 6.05, 42.3], [-10.51, -2.37, 42.3], [-11.03, 1.06, 41.71], [-2.41, 1.05, 41.1], [-10.83, 3.19, 40.34], [-10.18, -0.9, 40.35], [-2.09, 6.15, 40.24], [-2.95, 4.28, 40.22], [-1.21, 1.29, 39.46], [-5.16, 6.76, 39.13], [-2.17, 3.18, 38.25], [-2.96, 7.31, 38.29], [-4.21, 1.81, 38.3], [-11.22, 1.82, 38.28], [-11.84, 5.11, 37.49], [-3.14, 5.12, 37.08], [-10.1, -0.92, 36.31], [-10.88, 3.19, 36.28], [-1.4, 2.08, 36.25], [-2.17, 0.18, 36.27], [-1.99, 5.37, 35.43], [-4.39, 2.62, 35.1], [-2.95, 7.3, 34.21], [-2.25, 3.14, 34.2], [-4.96, 5.99, 34.32], [-10.45, -2.29, 34.34], [-11.09, 0.95, 33.44], [-2.32, 0.93, 32.95], [-10.91, 3.09, 32.69], [-10.15, -0.91, 32.54], [-2.11, 6.12, 32.23], [-3.05, 4.32, 32.24], [-0.97, 1.22, 31.46]], "relaxed_positions_A": [[-7.92, 0.91, 7.19], [-9.5, 1.83, 8.75], [-7.92, 0.91, 10.31], [-9.5, 1.83, 13.36], [-7.92, 0.91, 14.93], [-9.5, 1.83, 16.49], [-7.92, 0.91, 19.57], [-9.5, 1.83, 21.14], [-7.92, 0.91, 22.7], [-9.51, 1.83, 25.76], [-7.93, 0.91, 27.33], [-9.52, 1.82, 28.89], [-9.5, 3.66, 7.19], [-11.09, 4.57, 8.75], [-9.5, 3.66, 10.31], [-11.09, 4.57, 13.36], [-9.5, 3.66, 14.93], [-11.09, 4.57, 16.49], [-9.5, 3.66, 19.57], [-11.09, 4.57, 21.14], [-9.5, 3.66, 22.7], [-11.1, 4.55, 25.75], [-9.52, 3.65, 27.33], [-11.1, 4.57, 28.89], [-4.75, 0.91, 7.19], [-6.34, 1.83, 8.75], [-4.75, 0.91, 10.31], [-6.33, 1.83, 13.36], [-4.75, 0.91, 14.93], [-6.33, 1.83, 16.49], [-4.75, 0.91, 19.57], [-6.33, 1.83, 21.14], [-4.75, 0.91, 22.7], [-6.35, 1.83, 25.77], [-4.77, 0.92, 27.33], [-6.35, 1.84, 28.89], [-6.33, 3.66, 7.19], [-7.92, 4.57, 8.75], [-6.33, 3.66, 10.31], [-7.92, 4.57, 13.36], [-6.33, 3.66, 14.93], [-7.92, 4.57, 16.49], [-6.33, 3.66, 19.57], [-7.92, 4.57, 21.14], [-6.33, 3.66, 22.7], [-7.93, 4.57, 25.76], [-6.35, 3.66, 27.33], [-7.94, 4.57, 28.89], [-7.92, 6.4, 7.19], [-7.92, -0.92, 8.75], [-7.92, 6.4, 10.31], [-7.92, -0.91, 13.36], [-7.92, 6.4, 14.93], [-7.92, -0.91, 16.49], [-7.92, 6.4, 19.57], [-7.92, -0.91, 21.14], [-7.92, 6.4, 22.7], [-7.92, -0.91, 25.75], [-7.94, 6.4, 27.33], [-7.95, -0.93, 28.87], [-1.58, 0.91, 7.19], [-3.17, 1.83, 8.75], [-1.58, 0.91, 10.31], [-3.17, 1.83, 13.36], [-1.58, 0.91, 14.93], [-3.17, 1.83, 16.49], [-1.58, 0.91, 19.57], [-3.17, 1.83, 21.14], [-1.58, 0.91, 22.7], [-3.18, 1.83, 25.77], [-1.6, 0.91, 27.33], [-3.18, 1.82, 28.9], [-3.17, 3.66, 7.19], [-4.75, 4.57, 8.75], [-3.17, 3.66, 10.31], [-4.75, 4.57, 13.36], [-3.17, 3.66, 14.93], [-4.75, 4.57, 16.49], [-3.17, 3.66, 19.57], [-4.75, 4.57, 21.14], [-3.17, 3.66, 22.7], [-4.76, 4.57, 25.77], [-3.18, 3.65, 27.34], [-4.77, 4.57, 28.9], [-4.75, 6.4, 7.19], [-4.75, -0.92, 8.75], [-4.75, 6.4, 10.31], [-4.75, -0.91, 13.36], [-4.75, 6.4, 14.93], [-4.75, -0.91, 16.49], [-4.75, 6.4, 19.57], [-4.75, -0.91, 21.14], [-4.75, 6.4, 22.7], [-4.76, -0.91, 25.77], [-4.76, 6.4, 27.33], [-4.76, -0.92, 28.89], [-9.5, -1.83, 7.19], [-11.09, -0.92, 8.75], [-9.5, -1.83, 10.31], [-11.09, -0.91, 13.36], [-9.5, -1.83, 14.93], [-11.09, -0.91, 16.49], [-9.5, -1.83, 19.57], [-11.09, -0.91, 21.14], [-9.5, -1.83, 22.7], [-11.11, -0.92, 25.75], [-9.51, -1.84, 27.3], [-11.08, -0.91, 28.85], [-11.08, 0.91, 7.19], [-1.58, 4.57, 8.75], [-11.09, 0.91, 10.31], [-1.58, 4.57, 13.36], [-11.09, 0.91, 14.93], [-1.58, 4.57, 16.49], [-11.09, 0.91, 19.57], [-1.58, 4.57, 21.14], [-11.09, 0.91, 22.7], [-1.61, 4.57, 25.77], [-11.1, 0.92, 27.31], [-1.59, 4.57, 28.9], [-1.58, 6.4, 7.19], [-3.17, 7.31, 8.75], [-1.58, 6.4, 10.31], [-3.17, 7.31, 13.36], [-1.58, 6.4, 14.93], [-3.17, 7.31, 16.49], [-1.58, 6.4, 19.57], [-3.17, 7.31, 21.14], [-1.58, 6.4, 22.7], [-3.18, 7.31, 25.77], [-1.6, 6.4, 27.33], [-3.18, 7.31, 28.89], [-9.7, 1.39, 43.28], [-8.56, 6.01, 41.93], [-7.76, 1.75, 42.12], [-10.45, 4.68, 42.37], [-4.96, -1.01, 42.37], [-5.48, 2.43, 41.78], [-7.95, -0.33, 41.17], [-5.28, 4.56, 40.41], [-4.63, 0.47, 40.42], [-7.63, 4.77, 40.31], [-8.48, 2.91, 40.29], [-6.75, -0.09, 39.53], [-10.7, 5.39, 39.2], [-7.71, 1.81, 38.32], [-8.5, 5.93, 38.36], [-9.74, 0.43, 38.37], [-5.67, 3.19, 38.35], [-6.3, 6.48, 37.56], [-8.68, 3.74, 37.15], [-4.56, 0.44, 36.36], [-5.32, 4.54, 36.36], [-6.94, 0.71, 36.29], [-7.72, -1.19, 36.3], [-7.54, 3.99, 35.5], [-9.93, 1.26, 35.12], [-8.49, 5.93, 34.3], [-7.77, 1.79, 34.26], [-10.5, 4.6, 34.36], [-4.89, -0.93, 34.41], [-5.54, 2.34, 33.48], [-7.84, -0.43, 32.97], [-5.32, 4.48, 32.68], [-4.58, 0.46, 32.59], [-7.63, 4.79, 32.36], [-8.55, 2.98, 32.27], [-6.44, -0.22, 31.52], [-4.15, 2.76, 43.28], [-3.02, 7.38, 41.93], [-2.22, 3.12, 42.12], [-4.91, 6.05, 42.37], [-10.51, -2.38, 42.37], [-11.02, 1.05, 41.78], [-2.41, 1.04, 41.17], [-10.82, 3.18, 40.41], [-10.17, -0.9, 40.42], [-2.08, 6.14, 40.31], [-2.94, 4.28, 40.29], [-1.21, 1.29, 39.53], [-5.15, 6.76, 39.2], [-2.16, 3.18, 38.32], [-2.96, 7.3, 38.36], [-4.2, 1.8, 38.37], [-11.21, 1.82, 38.35], [-11.84, 5.11, 37.56], [-3.14, 5.11, 37.15], [-10.1, -0.93, 36.35], [-10.86, 3.17, 36.35], [-1.4, 2.08, 36.3], [-2.17, 0.18, 36.31], [-1.99, 5.37, 35.5], [-4.39, 2.63, 35.14], [-2.94, 7.29, 34.29], [-2.23, 3.16, 34.28], [-4.95, 5.97, 34.38], [-10.43, -2.3, 34.39], [-11.08, 0.96, 33.47], [-2.31, 0.92, 33.03], [-10.87, 3.11, 32.67], [-10.17, -0.91, 32.55], [-2.1, 6.14, 32.32], [-3.02, 4.32, 32.29], [-1.01, 1.21, 31.5]], "largest_force_eV_per_A": 0.015}, "notes_on_the_results": {"warnings": ["The Fermi level has reached r²SCAN's own valence band, whose carriers hold it back, so the barriers are less sure. The edges are read just behind the relaxed atoms."]}, "run_times": ["structure search with the learned potential PET-MAD and D3 (204 atoms): 417 s on 16 vCPUs (AMD EPYC).", "r²SCAN+rVV10 potentials and edges of a bulk crystal in our DFT code (6 atoms): 7 s on 16 vCPUs (AMD EPYC).", "HSE06 band edges of a bulk crystal in our DFT code (6 atoms): 10 s on 16 vCPUs (AMD EPYC).", "r²SCAN+rVV10 relaxation of a slab in our DFT code, 3 runs (72 to 204 atoms): 58 to 1,698 s each on 16 vCPUs (Intel Xeon).", "r²SCAN+rVV10 single point of a slab in our DFT code (204 atoms): 900 s on 60 vCPUs (Intel Xeon).", "r²SCAN+rVV10 single point of a slab in our DFT code, 2 runs (72 to 132 atoms): 87 to 228 s each on 16 vCPUs (Intel Xeon)."]}